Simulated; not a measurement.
{"property": "local vibrational modes of a defect", "host": "α-Al₂O₃", "formula": "Al2O3", "defect": "C on a site of Al paired with Zn on a site of Al", "symbol": "C_Al–Zn_Al", "charge": "0", "space_group_of_the_host": "R-3c", "series": ["Local modes of C on a site of Al paired with another defect, in α-Al₂O₃", "Local modes of C_Al–Zn_Al in α-Al₂O₃, by charge", "Local modes of C_Al–Zn_Al(0) across hosts"], "method": "Every value is calculated by DFT, and not measured, in the plane-wave PAW program VASP 6.6.1, and is in the meta-GGA r²SCAN unless it's under another method's name. The cell has 80 sites, on the lattice of r²SCAN in our DFT code, with one mean-value k-point, a cutoff of 500 eV and the PAW files Al, C_GW_new, O_GW_new and Zn_GW. Each run began with a rough one in PBEsol. The form and spin that it starts from were the lowest at this charge in HSE06, in a search of many sites, shapes and spins in our DFT code, on an earlier build, in which this charge is stable for some Fermi levels. That leaves out states whose carrier spreads into the host's bands. Such a search misses a lower form in about 4% of cases. r²SCAN relaxed that start, and moved the light atom (C#1) by ±0.02 Å along three axes. The other force constants began as the perfect supercell's in r²SCAN, with guessed springs for new bonds. Those that a local mode needs were then calculated, by further moves along it, until at least 95% of it lay along calculated moves. That analysis is by our own code. To compare methods, the screened hybrid HSE06 and the GGAs PBEsol and RPBE were each set to relax the defect in that cell, and to move it there along the highest of those modes, up to three (only the highest of a degenerate set), allowing for a small change in their shape. All keep that one lattice. Each method's own would change its values. There is no dispersion term, spin–orbit coupling, temperature or zero-point expansion of the lattice.", "lab_check": "For modes of heavier atoms, r²SCAN passed a check against 45 measured lines in semiconductors, with none in an oxide. It found no mode for one. Its harmonic values of the rest were 2.0% off on average and 9% at worst, and its changes between defects in one host were 8% off, with the right sign in 269 of the 270 that were over 3%. HSE06 was about 2% off, and PBEsol and RPBE 3 to 4% too low. Over both H and heavier atoms, 45 isotope shifts were 4.6% off. Most of the measured lines were read in abstracts, reviews and tables, and no mode in a gap of the host's bands was among them.", "known_error": "In 95 defects in oxides, nitrides and other crystals with wide gaps, a cell of about twice this size changed local modes by 0.5% on average and 2.6% at most, but for one that relaxed otherwise. A 2×2×2 k-mesh changed those of about 120 defects by 0.2% on average and 3% at most. Harder PAW files at 950 eV changed 115 defects' modes by 0.5% on average and 7% at most. Moving every atom changed three defects' by at most 0.2%. A mode near a band's edge can count as local in one cell and not in another, and one can be missed if it's weakly localised, above all in a gap, or if it lies mostly on a displaced neighbour. Under 1,000 cm⁻¹ HSE06's values, which come from its forces, are now and then rough. ", "definitions": "A local mode here lies outside the perfect crystal's phonon bands (over 1% above their top, or in a gap and 2.5% clear of them), and has at least 30% of its kinetic energy on the light atoms and their neighbours. The defect's other atoms may have modes of their own, which are given apart, and only where they were calculated and lie over 2% above the bands. The point group is that of the atoms within about 3 Å of the defect, to 0.05 Å. Modes that it makes degenerate are given as one, at their mean, since the cell's shape and its k-points can split them, and can lower the point group too. Wavenumbers are harmonic unless they're called anharmonic, and are for each element's commonest isotope. Whether a mode shows in infrared absorption or Raman scattering isn't calculated. A light atom's force constants and own wavenumbers are with every other atom held, along its three principal axes, and aren't lines of a spectrum. Its quartiles are those of the wavenumbers among which its kinetic energy along that axis is shared once all atoms move. Inside the host's bands these are rough, since they rest mostly on the perfect crystal's force constants, and are no sharp lines. A small v is a vacancy.", "structure_in_r²SCAN": {"shape": "One C lies 0.82 Å from a 6-fold site of Al, with 3 O at 1.27 to 1.32 Å. One Zn lies on a 6-fold site of Al, with 6 O at 1.92 to 2.17 Å. Those two atoms are 2.94 Å apart.", "point_group": "C1", "atoms_Å": {"C#1": "0.000 0.000 0.000", "O#2": "-0.587 1.128 -0.035", "O#3": "-0.679 -1.103 0.052", "O#4": "1.316 -0.029 0.058", "Zn#5": "-2.475 1.402 0.731"}, "largest_force_left_eV/Å": 0.007}, "electrons_in_r²SCAN": {"net_spin_μB": 0, "least_gap_within_one_spin_at_the_k_point_eV": 4.33, "energies_of_other_net_spins_above_it_unrelaxed_eV": {"2 μB": 4.73}}, "top_of_the_host's_phonon_bands_in_r²SCAN": "877 cm⁻¹, from the force constants of a perfect cell of 190 sites. Those lack the long-range field of the longest longitudinal optical waves, which may lie higher, or in a gap. Without that field a gap among the optical bands can also close, and a mode in it then isn't listed.", "local_modes": [{"r²SCAN_wavenumber_cm⁻¹": 1475, "degeneracy": 1, "lies": "68% above the host's phonon bands", "shares_of_its_kinetic_energy": {"C#1": 0.74, "O#2": 0.19, "O#3": 0.04}, "moves_for_a_longest_of_1": {"C#1": "0.27 -0.96 0.05", "O#2": "-0.20 0.39 -0.02", "O#3": "0.05 0.20 -0.01", "O#4": "-0.05 0.07 0.00"}, "changes_of_bonds_with_those_moves": {"C#1–O#2": 1.42, "C#1–O#3": -0.87, "C#1–O#4": -0.35}, "direction_of_C#1's_move": "87° from the c axis", "isotopes_in_r²SCAN": [{"change": "¹³C in place of ¹²C at C#1", "wavenumber_cm⁻¹": 1432, "shift_cm⁻¹": -42.7}, {"change": "¹⁸O in place of ¹⁶O at O#2", "wavenumber_cm⁻¹": 1460, "shift_cm⁻¹": -14.8}], "by_method_cm⁻¹": {"r²SCAN": 1475, "HSE06": 1515, "PBEsol": 1462, "RPBE": 1453}, "methods'_range_as_%_of_their_mean": 4.2}, {"r²SCAN_wavenumber_cm⁻¹": 1356, "degeneracy": 1, "lies": "55% above the host's phonon bands", "shares_of_its_kinetic_energy": {"C#1": 0.74, "O#3": 0.11, "O#4": 0.09, "O#2": 0.03}, "moves_for_a_longest_of_1": {"C#1": "-0.96 -0.28 -0.01", "O#2": "0.14 -0.08 0.00", "O#3": "0.22 0.26 0.00", "O#4": "0.30 0.03 0.01"}, "changes_of_bonds_with_those_moves": {"C#1–O#2": -0.33, "C#1–O#3": -1.08, "C#1–O#4": 1.25}, "direction_of_C#1's_move": "89° from the c axis", "isotopes_in_r²SCAN": [{"change": "¹³C in place of ¹²C at C#1", "wavenumber_cm⁻¹": 1317, "shift_cm⁻¹": -39.0}], "by_method_cm⁻¹": {"r²SCAN": 1356, "HSE06": 1404, "PBEsol": 1347, "RPBE": 1333}, "methods'_range_as_%_of_their_mean": 5.2}, {"r²SCAN_wavenumber_cm⁻¹": 1050, "degeneracy": 1, "lies": "20% above the host's phonon bands", "motion": "It's mostly a motion of other atoms, with under a tenth of its kinetic energy on C#1.", "shares_of_its_kinetic_energy": {"O#4": 0.35, "O#3": 0.32, "O#2": 0.3}, "moves_for_a_longest_of_1": {"C#1": "-0.22 0.14 -0.04", "O#2": "-0.42 0.82 0.00", "O#3": "-0.39 -0.87 0.07", "O#4": "1.00 -0.07 0.06"}, "changes_of_bonds_with_those_moves": {"C#1–O#2": 0.7, "C#1–O#3": 0.95, "C#1–O#4": 1.23}, "by_method_cm⁻¹": {"r²SCAN": 1050, "HSE06": 1082, "PBEsol": 1035, "RPBE": 1031}, "methods'_range_as_%_of_their_mean": 4.9}], "light_atoms_in_r²SCAN": [{"atom": "C#1", "neighbours_Å": {"O#2": 1.272, "O#3": 1.296, "O#4": 1.317}, "principal_axes": [{"axis": "0.24 -0.97 0.05", "force_constant_eV/Å²": 73.6, "own_wavenumber_cm⁻¹": 1292, "quartiles_cm⁻¹": [1050, 1470, 1470]}, {"axis": "-0.97 -0.24 -0.02", "force_constant_eV/Å²": 62.7, "own_wavenumber_cm⁻¹": 1192, "quartiles_cm⁻¹": [850, 1360, 1360]}, {"axis": "-0.03 0.05 1.00", "force_constant_eV/Å²": 22.6, "own_wavenumber_cm⁻¹": 716, "quartiles_cm⁻¹": [600, 800, 830]}]}], "bonds_by_method_Å": {"mean from C#1 to O#2, O#3 and O#4": {"r²SCAN": 1.295, "HSE06": 1.288, "PBEsol": 1.299, "RPBE": 1.302}}, "host_crystal": {"primitive_cell_Å": ["-4.7596 0.0000 0.0000", "2.3798 -4.1219 0.0000", "-2.3798 1.3740 4.3321"], "supercell_matrices": {"80 sites": [[-2, -2, 0], [-2, 0, 0], [0, 0, -2]]}}, "run_times": ["r²SCAN relaxation, force constants and local modes, in VASP, in the small cell (80 atoms): 1,745 s on 16 vCPUs (Intel Xeon).", "HSE06 relaxation and displacements, in VASP, in the small cell (80 atoms): 2,042 s on 16 vCPUs (AMD EPYC).", "PBEsol relaxation and displacements, in VASP, in the small cell (80 atoms): 423 s on 16 vCPUs (AMD EPYC).", "RPBE relaxation and displacements, in VASP, in the small cell (80 atoms): 367 s on 16 vCPUs (AMD EPYC).", "r²SCAN single point at another spin, in VASP, in the small cell (80 atoms): 177 s on 16 vCPUs (Intel Xeon)."]}